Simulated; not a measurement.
{"material": "P4/nmm BaHBr(001) on P-4m2 AlInAs₂(100) [zincblende (110)]", "family": "junctions of semiconductors and insulators", "design": {"substrate": "AlInAs2", "film": "BaHBr", "fit": 1}, "method": "One abrupt interface between two stoichiometric slabs in vacuum, at 0 K, with the film strained to the substrate. Indices are on the axes of each space group's standard setting. Each crystal was relaxed beforehand in r²SCAN+rVV10 in VASP. The learned potential PET-MAD ranked its faces and endings, and with D3 chose the arrangement, and but for magnetic metals and some other magnets set the film's thinning and inner displacements and each slab's far face, which DFT holds as they are. r²SCAN+rVV10 in our DFT code (PAW, 480 eV, dipole correction) relaxed up to 6 Å on each side of the interface, and the same atoms of each slab alone, for up to three pairs of endings. The values are those of the pair with the highest work of separation less the cost of its two cuts, which is the potential's less what the bare slabs gain in DFT. Band edges are those of the unstrained bulk crystals in HSE06, plus any spin–orbit shift from r²SCAN in VASP, lined up by the atoms' potentials in each slab's middle, and followed to the interface along any field there.", "check_against_measurements": {"summary": "The valence offsets were compared with published measurements on 103 pairs, whatever face was measured, and the conduction offsets on 40, many of them derived from measured gaps. They were 0.91 and 0.93 eV off (root mean square). Half of the valence offsets were within 0.38 eV, but 19 missed by over 1 eV, and the worst by 3.9 eV. Sorted afterwards, those with a face that is said to be made neutral by a partly filled plane, or with a warning of a field, did no better than predicting no change, and those with a gap of over 6 eV were about 1.2 eV off. The work and the dipole are unchecked. About a fifth of the library was added after this comparison: most of its magnets, ordered alloys and semimetals, every crystal of over 24 atoms, and those with Pr, Nd or a noble gas.", "properties": {"valence offset": {"bar": "missed, with a mean error in a change of 0.92 eV, against a bar of 0.35 and 1.76 for predicting no change", "least_change_taken_as_resolved": "0.95 eV"}, "conduction offset": {"bar": "missed, with a mean error in a change of 0.70 eV, against a bar of 0.35 and 1.42 for predicting no change", "least_change_taken_as_resolved": "0.95 eV"}}}, "warnings": ["Under this face, AlInAs₂'s ordered cell has planes with unlike shares of In and Al, where a random alloy's are alike. So its bare levels and the values belong to this ordering and ending, and needn't be the alloy's.", "AlInAs₂ is a small ordered cell, which stands for a crystal whose mixed atoms are usually disordered. Its gap and band edges may differ from a random one's by a few tenths of an eV.", "Nothing tests how far the two crystals would react in time, or whether this interface could be grown. Other faces, endings or oxygen contents can give very different values."], "substrate": {"formula": "AlInAs2", "space_group": "P-4m2", "lattice_lengths_A": [4.14, 4.14, 5.898], "face": "(100)", "cells_in_the_ending": 1, "outer_planes_before_relaxing": "AlAs, InAs at 2.1 Å", "on_the_relaxed_bare_face": "each element's outermost atom lies at a depth of 0.0 Å for As, 0.8 Å for Al and 2.2 Å for In", "hse06_gap_eV": 1.4, "r2scan_rvv10_gap_without_spin_orbit_coupling_eV": 1.22, "spin_orbit_coupling_included": true, "bare_ionisation_energy_eV": 5.45, "bare_electron_affinity_eV": 4.05}, "film": {"formula": "BaHBr", "space_group": "P4/nmm", "lattice_lengths_A": [4.518, 4.518, 7.338], "face": "(001)", "cells_in_the_ending": 1, "outer_planes_before_relaxing": "Br, Ba at 1.1 Å, H₂ at 2.5 Å", "on_the_relaxed_bare_face": "each element's outermost atom lies at a depth of 0.0 Å for Br, 1.2 Å for Ba and 2.6 Å for H", "note": "The lattice lengths are the unstrained crystal's, and the bare levels the strained film's.", "hse06_gap_eV": 4.08, "r2scan_rvv10_gap_without_spin_orbit_coupling_eV": 3.44, "spin_orbit_coupling_included": true, "bare_ionisation_energy_eV": 6.43, "bare_electron_affinity_eV": 2.35}, "fit": "6 cells of BaHBr(001) on 5 of AlInAs₂(100), with [120] along [02-1], in 122.1 Å² and 228 atoms; the film is strained by +2.5% and −2.7% in the plane and +0.4% along its normal", "values": {"valence_offset_eV": -1.11, "conduction_offset_eV": 1.57, "work_of_separation_J_per_m2": 0.2, "shortest_distance_across_A": 2.58, "interface_dipole_eV": -0.13, "alignment": "straddling (type I), with the lower conduction edge in AlInAs₂ and the higher valence edge in AlInAs₂"}, "standard_errors": {"valence_offset_eV": 0.05, "conduction_offset_eV": 0.05, "interface_dipole_eV": 0.1, "shortest_distance_across_A": 0.22}, "definitions": {"valence_offset_eV": "The film's valence edge less the substrate's.", "conduction_offset_eV": "The film's conduction edge less the substrate's.", "work_of_separation_J_per_m2": "The energy to part the interface into two relaxed slabs, with the film still strained.", "shortest_distance_across_A": "The shortest distance between an atom of the substrate and one of the film.", "interface_dipole_eV": "How far joining raises the film's levels against the substrate's, from where a common vacuum level puts them.", "standard_errors": "Rough allowances for tied endings, a field in a slab, charge in r²SCAN's bands or a semimetal's gap on the k-mesh. They aren't statistical, and leave out the method's own error."}, "search": ["the learned potential PET-MAD, with D3's dispersion, relaxed 32 placings of 2 pairs of endings, and has a work of separation of 0.22 J/m² for this one", "AlInAs₂ ends, before relaxing and in one cell of its face, in AlAs, InAs at 2.1 Å", "BaHBr ends, before relaxing and in one cell of its face, in Br, Ba at 1.1 Å, H₂ at 2.5 Å", "AlInAs₂'s indices are on its ordered cell's axes, and its (100) is the (110) face of its parent zincblende"], "other_endings": ["in the same DFT with AlInAs₂ ending in InAs, AlAs at 2.1 Å, which ranks 0.00 J/m² behind: valence offset −1.02 eV, conduction offset +1.66 eV, dipole +0.08 eV and work of separation 0.21 J/m², with a bare ionisation energy of 5.33 eV for AlInAs₂ and Br–In nearest across (its joined cell's furthest atom, of In, moved 0.66 Å)", "another pair of endings ties with the first, in this ranking or in the potential's alone, so its values could have come first"], "bonding": "shortest distance across 2.58 Å (Br–Al, the film's atom first); contacts within 1.17 times their covalent radii and 0.7 Å of both atoms' shortest: Br–Al 0.8 per nm² at 2.58 Å, Ba–As 0.8 per nm² at 3.69 Å", "structure": {"cell_A": [[-8.28, 5.898, 0.0], [-4.14, -11.796, 0.0], [0.0, 0.0, 60.48]], "symbols": "In As Al As In As Al As In As Al As In As Al As In As Al As In As Al As In As Al As In As Al As In As Al As In As Al As In As Al As In As Al As In As Al As In As Al As In As Al As In As Al As In As Al As In As Al As In As Al As In As Al As In As Al As In As Al As In As Al As In As Al As In As Al As In As Al As In As Al As In As Al As In As Al As In As Al As Br Ba H H Ba Br Br Ba H H Ba Br Br Ba H H Ba Br Br Ba H H Ba Br Br Ba H H Ba Br Br Ba H H Ba Br Br Ba H H Ba Br Br Ba H H Ba Br Br Ba H H Ba Br Br Ba H H Ba Br Br Ba H H Ba Br Br Ba H H Ba Br Br Ba H H Ba Br Br Ba H H Ba Br Br Ba H H Ba Br Br Ba H H Ba Br Br Ba H H Ba Br Br Ba H H Ba Br", "substrate_atoms": 120, "positions_from_the_learned_potential_A": [[-8.28, -6.34, 8.05], [-6.21, -1.82, 7.39], [-6.21, -2.95, 9.57], [-8.28, -4.3, 9.64], [-8.28, -5.91, 11.73], [-6.21, -1.63, 11.69], [-6.21, -2.95, 13.78], [-8.28, -4.3, 13.78], [-8.28, -5.9, 15.85], [-6.21, -1.6, 15.85], [-6.21, -2.95, 17.92], [-8.28, -4.3, 17.92], [-8.28, -5.9, 19.99], [-6.21, -1.6, 19.99], [-6.21, -2.95, 22.06], [-8.28, -4.3, 22.06], [-8.28, -5.9, 24.13], [-6.21, -1.6, 24.13], [-6.21, -2.97, 26.14], [-8.29, -4.32, 26.21], [-8.26, -5.89, 28.33], [-6.22, -1.52, 28.14], [-6.22, -3.29, 29.75], [-8.23, -4.41, 30.51], [-8.28, -0.44, 8.05], [-6.21, 4.08, 7.39], [-6.21, 2.95, 9.57], [-8.28, 1.6, 9.64], [-8.28, -0.01, 11.73], [-6.21, 4.27, 11.69], [-6.21, 2.95, 13.78], [-8.28, 1.6, 13.78], [-8.28, 0.0, 15.85], [-6.21, 4.3, 15.85], [-6.21, 2.95, 17.92], [-8.28, 1.6, 17.92], [-8.28, 0.0, 19.99], [-6.21, 4.3, 19.99], [-6.21, 2.95, 22.06], [-8.28, 1.6, 22.06], [-8.28, 0.0, 24.13], [-6.21, 4.3, 24.13], [-6.21, 2.95, 26.18], [-8.28, 1.62, 26.2], [-8.31, 0.05, 28.3], [-6.22, 4.3, 28.27], [-6.25, 2.51, 29.9], [-8.35, 1.4, 30.59], [-4.14, -6.34, 8.05], [-2.07, -1.82, 7.39], [-2.07, -2.95, 9.57], [-4.14, -4.3, 9.64], [-4.14, -5.91, 11.73], [-2.07, -1.63, 11.69], [-2.07, -2.95, 13.78], [-4.14, -4.3, 13.78], [-4.14, -5.9, 15.85], [-2.07, -1.6, 15.85], [-2.07, -2.95, 17.92], [-4.14, -4.3, 17.92], [-4.14, -5.9, 19.99], [-2.07, -1.6, 19.99], [-2.07, -2.95, 22.06], [-4.14, -4.3, 22.06], [-4.14, -5.9, 24.13], [-2.07, -1.6, 24.13], [-2.08, -2.95, 26.17], [-4.14, -4.32, 26.24], [-4.19, -5.9, 28.37], [-2.05, -1.56, 28.24], [-2.12, -3.38, 29.82], [-4.21, -4.39, 30.57], [-4.14, -0.44, 8.05], [-6.21, -7.72, 7.39], [-6.21, -8.85, 9.57], [-4.14, 1.6, 9.64], [-4.14, -0.01, 11.73], [-6.21, -7.53, 11.69], [-6.21, -8.85, 13.78], [-4.14, 1.6, 13.78], [-4.14, 0.0, 15.85], [-6.21, -7.5, 15.85], [-6.21, -8.85, 17.92], [-4.14, 1.6, 17.92], [-4.14, 0.0, 19.99], [-6.21, -7.5, 19.99], [-6.21, -8.85, 22.06], [-4.14, 1.6, 22.06], [-4.14, 0.0, 24.13], [-6.21, -7.5, 24.13], [-6.21, -8.87, 26.19], [-4.14, 1.58, 26.24], [-4.12, 0.04, 28.38], [-6.23, -7.53, 28.28], [-6.23, -9.05, 30.2], [-4.17, 1.43, 30.63], [-8.28, 5.46, 8.05], [-10.35, -1.82, 7.39], [-10.35, -2.95, 9.57], [-4.14, -10.2, 9.64], [-8.28, 5.88, 11.73], [-10.35, -1.63, 11.69], [-10.35, -2.95, 13.78], [-4.14, -10.2, 13.78], [0.0, 0.0, 15.85], [-10.35, -1.6, 15.85], [-10.35, -2.95, 17.92], [-4.14, -10.2, 17.92], [0.0, 0.0, 19.99], [-10.35, -1.6, 19.99], [-10.35, -2.95, 22.06], [-4.14, -10.2, 22.06], [0.0, 0.0, 24.13], [-10.35, -1.6, 24.13], [-10.36, -2.98, 26.14], [-4.15, -10.24, 26.25], [-4.12, -11.73, 28.46], [-10.35, -1.55, 28.15], [-10.29, -3.28, 29.81], [-4.05, -10.19, 30.64], [-7.95, -0.98, 53.09], [-6.92, 1.97, 51.91], [-5.89, -0.0, 50.49], [-8.99, 0.98, 50.49], [-7.96, -0.98, 49.07], [-6.92, 1.96, 47.98], [-7.95, -0.99, 45.68], [-6.92, 1.96, 44.58], [-5.88, -0.0, 43.14], [-8.99, 0.98, 43.14], [-7.95, -0.99, 41.71], [-6.92, 1.96, 40.61], [-7.95, -0.99, 38.31], [-6.89, 1.96, 37.18], [-5.84, 0.0, 35.8], [-8.98, 0.97, 35.87], [-7.92, -0.95, 34.41], [-6.87, 2.07, 33.61], [-10.02, -6.88, 53.09], [-8.99, -3.93, 51.91], [-7.96, -5.9, 50.49], [-11.06, -4.92, 50.49], [-10.03, -6.88, 49.07], [-8.99, -3.94, 47.98], [-10.02, -6.89, 45.68], [-8.99, -3.94, 44.58], [-7.95, -5.9, 43.14], [-11.06, -4.92, 43.14], [-10.02, -6.89, 41.71], [-8.99, -3.94, 40.61], [-10.02, -6.89, 38.31], [-8.96, -3.93, 37.14], [-7.86, -5.98, 35.7], [-11.12, -4.93, 35.87], [-10.07, -6.83, 34.47], [-9.05, -3.88, 33.7], [-3.81, -8.85, 53.09], [-2.78, -5.9, 51.91], [-10.02, -1.97, 50.49], [-4.85, -6.89, 50.49], [-3.82, -8.85, 49.07], [-2.78, -5.9, 47.98], [-3.81, -8.85, 45.68], [-2.78, -5.9, 44.58], [-10.02, -1.97, 43.14], [-4.85, -6.89, 43.14], [-3.81, -8.85, 41.71], [-2.78, -5.9, 40.61], [-3.81, -8.85, 38.31], [-2.81, -5.91, 37.16], [-10.04, -1.96, 35.88], [-4.91, -6.9, 35.69], [-3.82, -8.9, 34.33], [-2.66, -6.01, 33.43], [-5.88, -4.91, 53.09], [-4.85, -1.96, 51.91], [-3.82, -3.93, 50.49], [-6.92, -2.95, 50.49], [-5.89, -4.92, 49.07], [-4.85, -1.97, 47.98], [-5.88, -4.92, 45.68], [-4.85, -1.97, 44.58], [-3.81, -3.94, 43.14], [-6.92, -2.95, 43.14], [-5.88, -4.92, 41.71], [-4.85, -1.97, 40.61], [-5.88, -4.92, 38.31], [-4.86, -1.98, 37.17], [-3.86, -3.97, 35.75], [-6.86, -2.97, 35.77], [-5.83, -4.91, 34.12], [-4.9, -1.91, 33.27], [-1.74, -2.95, 53.09], [-0.71, 0.0, 51.91], [-7.96, 3.93, 50.49], [-2.78, -0.99, 50.49], [-1.75, -2.95, 49.07], [-0.71, -0.0, 47.98], [-1.74, -2.95, 45.68], [-0.71, -0.0, 44.58], [-7.95, 3.93, 43.14], [-2.78, -0.99, 43.14], [-1.74, -2.95, 41.71], [-0.71, -0.0, 40.61], [-1.74, -2.95, 38.31], [-0.77, 0.0, 37.16], [-7.96, 3.93, 35.89], [-2.85, -1.0, 35.8], [-1.77, -3.01, 34.44], [-0.77, -0.16, 33.53], [-3.81, 0.98, 53.09], [-6.92, -7.86, 51.91], [-5.89, -9.83, 50.49], [-4.85, 2.94, 50.49], [-3.82, 0.98, 49.07], [-6.92, -7.87, 47.98], [-3.81, 0.98, 45.68], [-6.92, -7.87, 44.58], [-5.88, -9.84, 43.14], [-4.85, 2.94, 43.14], [-3.81, 0.98, 41.71], [-6.92, -7.87, 40.61], [-3.81, 0.98, 38.31], [-6.89, -7.86, 37.23], [-5.94, -9.78, 35.72], [-4.72, 3.01, 35.74], [-3.81, 0.99, 34.22], [-6.54, -7.85, 32.58]], "relaxed_positions_A": [[-8.28, -6.34, 8.05], [-6.21, -1.82, 7.39], [-6.21, -2.95, 9.57], [-8.28, -4.3, 9.64], [-8.28, -5.91, 11.73], [-6.21, -1.63, 11.69], [-6.21, -2.95, 13.78], [-8.28, -4.3, 13.78], [-8.28, -5.9, 15.85], [-6.21, -1.6, 15.85], [-6.21, -2.95, 17.92], [-8.28, -4.3, 17.92], [-8.28, -5.9, 19.99], [-6.21, -1.6, 19.99], [-6.21, -2.95, 22.06], [-8.28, -4.3, 22.06], [-8.28, -5.9, 24.13], [-6.21, -1.6, 24.13], [-6.21, -2.97, 26.16], [-8.28, -4.33, 26.21], [-8.25, -5.9, 28.33], [-6.21, -1.53, 28.16], [-6.21, -3.31, 29.78], [-8.24, -4.44, 30.52], [-8.28, -0.44, 8.05], [-6.21, 4.08, 7.39], [-6.21, 2.95, 9.57], [-8.28, 1.6, 9.64], [-8.28, -0.01, 11.73], [-6.21, 4.27, 11.69], [-6.21, 2.95, 13.78], [-8.28, 1.6, 13.78], [-8.28, 0.0, 15.85], [-6.21, 4.3, 15.85], [-6.21, 2.95, 17.92], [-8.28, 1.6, 17.92], [-8.28, 0.0, 19.99], [-6.21, 4.3, 19.99], [-6.21, 2.95, 22.06], [-8.28, 1.6, 22.06], [-8.28, 0.0, 24.13], [-6.21, 4.3, 24.13], [-6.2, 2.95, 26.18], [-8.28, 1.61, 26.2], [-8.31, 0.04, 28.3], [-6.21, 4.3, 28.27], [-6.24, 2.5, 29.93], [-8.35, 1.4, 30.58], [-4.14, -6.34, 8.05], [-2.07, -1.82, 7.39], [-2.07, -2.95, 9.57], [-4.14, -4.3, 9.64], [-4.14, -5.91, 11.73], [-2.07, -1.63, 11.69], [-2.07, -2.95, 13.78], [-4.14, -4.3, 13.78], [-4.14, -5.9, 15.85], [-2.07, -1.6, 15.85], [-2.07, -2.95, 17.92], [-4.14, -4.3, 17.92], [-4.14, -5.9, 19.99], [-2.07, -1.6, 19.99], [-2.07, -2.95, 22.06], [-4.14, -4.3, 22.06], [-4.14, -5.9, 24.13], [-2.07, -1.6, 24.13], [-2.08, -2.94, 26.17], [-4.14, -4.33, 26.24], [-4.18, -5.91, 28.38], [-2.05, -1.55, 28.23], [-2.11, -3.39, 29.82], [-4.19, -4.42, 30.57], [-4.14, -0.44, 8.05], [-6.21, -7.72, 7.39], [-6.21, -8.85, 9.57], [-4.14, 1.6, 9.64], [-4.14, -0.01, 11.73], [-6.21, -7.53, 11.69], [-6.21, -8.85, 13.78], [-4.14, 1.6, 13.78], [-4.14, 0.0, 15.85], [-6.21, -7.5, 15.85], [-6.21, -8.85, 17.92], [-4.14, 1.6, 17.92], [-4.14, 0.0, 19.99], [-6.21, -7.5, 19.99], [-6.21, -8.85, 22.06], [-4.14, 1.6, 22.06], [-4.14, 0.0, 24.13], [-6.21, -7.5, 24.13], [-6.21, -8.87, 26.19], [-4.14, 1.58, 26.24], [-4.13, 0.04, 28.4], [-6.22, -7.54, 28.28], [-6.23, -9.03, 30.25], [-4.16, 1.43, 30.65], [-8.28, 5.46, 8.05], [-10.35, -1.82, 7.39], [-10.35, -2.95, 9.57], [-4.14, -10.2, 9.64], [-8.28, 5.88, 11.73], [-10.35, -1.63, 11.69], [-10.35, -2.95, 13.78], [-4.14, -10.2, 13.78], [0.0, 0.0, 15.85], [-10.35, -1.6, 15.85], [-10.35, -2.95, 17.92], [-4.14, -10.2, 17.92], [0.0, 0.0, 19.99], [-10.35, -1.6, 19.99], [-10.35, -2.95, 22.06], [-4.14, -10.2, 22.06], [0.0, 0.0, 24.13], [-10.35, -1.6, 24.13], [-10.36, -2.98, 26.15], [-4.14, -10.25, 26.25], [-4.11, -11.74, 28.45], [-10.35, -1.56, 28.16], [-10.29, -3.31, 29.82], [-4.06, -10.22, 30.63], [-7.95, -0.99, 53.13], [-6.92, 1.96, 51.95], [-5.89, -0.01, 50.53], [-8.99, 0.97, 50.54], [-7.96, -0.99, 49.11], [-6.92, 1.96, 48.02], [-7.95, -0.99, 45.72], [-6.92, 1.96, 44.62], [-5.88, -0.01, 43.19], [-8.99, 0.97, 43.19], [-7.95, -0.99, 41.75], [-6.92, 1.96, 40.65], [-7.95, -0.99, 38.35], [-6.88, 1.96, 37.24], [-5.83, -0.01, 35.84], [-8.97, 0.98, 35.9], [-7.93, -0.96, 34.47], [-6.86, 2.06, 33.58], [-10.02, -6.88, 53.13], [-8.99, -3.93, 51.95], [-7.96, -5.9, 50.53], [-11.06, -4.92, 50.54], [-10.03, -6.89, 49.11], [-8.99, -3.94, 48.02], [-10.02, -6.89, 45.72], [-8.99, -3.94, 44.62], [-7.95, -5.91, 43.19], [-11.06, -4.92, 43.19], [-10.02, -6.89, 41.75], [-8.99, -3.94, 40.65], [-10.02, -6.89, 38.35], [-8.95, -3.94, 37.2], [-7.85, -6.0, 35.73], [-11.11, -4.93, 35.91], [-10.07, -6.85, 34.54], [-9.04, -3.89, 33.69], [-3.81, -8.85, 53.13], [-2.78, -5.9, 51.95], [-10.03, -1.97, 50.53], [-4.85, -6.89, 50.54], [-3.82, -8.85, 49.11], [-2.78, -5.91, 48.02], [-3.81, -8.86, 45.72], [-2.78, -5.91, 44.62], [-10.02, -1.97, 43.19], [-4.85, -6.89, 43.19], [-3.81, -8.86, 41.75], [-2.78, -5.91, 40.65], [-3.81, -8.86, 38.35], [-2.8, -5.91, 37.23], [-10.03, -1.96, 35.92], [-4.93, -6.91, 35.74], [-3.8, -8.89, 34.4], [-2.66, -6.0, 33.43], [-5.88, -4.92, 53.13], [-4.85, -1.97, 51.95], [-3.82, -3.94, 50.53], [-6.92, -2.96, 50.54], [-5.89, -4.92, 49.11], [-4.85, -1.97, 48.02], [-5.88, -4.92, 45.72], [-4.85, -1.97, 44.62], [-3.81, -3.94, 43.19], [-6.92, -2.96, 43.19], [-5.88, -4.92, 41.75], [-4.85, -1.97, 40.65], [-5.88, -4.92, 38.35], [-4.86, -1.98, 37.26], [-3.87, -3.95, 35.79], [-6.85, -2.97, 35.82], [-5.83, -4.91, 34.24], [-4.95, -1.92, 33.18], [-1.74, -2.95, 53.13], [-0.71, -0.0, 51.95], [-7.96, 3.93, 50.53], [-2.78, -0.99, 50.54], [-1.75, -2.95, 49.11], [-0.71, -0.01, 48.02], [-1.74, -2.96, 45.72], [-0.71, -0.01, 44.62], [-7.95, 3.92, 43.19], [-2.78, -0.99, 43.19], [-1.74, -2.96, 41.75], [-0.71, -0.01, 40.65], [-1.74, -2.96, 38.35], [-0.77, 0.0, 37.22], [-7.97, 3.92, 35.92], [-2.86, -1.01, 35.83], [-1.77, -3.01, 34.48], [-0.77, -0.14, 33.53], [-3.81, 0.98, 53.13], [-6.92, -7.87, 51.95], [-5.89, -9.84, 50.53], [-4.85, 2.94, 50.54], [-3.82, 0.98, 49.11], [-6.92, -7.87, 48.02], [-3.81, 0.97, 45.72], [-6.92, -7.87, 44.62], [-5.88, -9.84, 43.19], [-4.85, 2.94, 43.19], [-3.81, 0.97, 41.75], [-6.92, -7.87, 40.65], [-3.81, 0.97, 38.35], [-6.9, -7.87, 37.31], [-5.94, -9.76, 35.75], [-4.71, 3.0, 35.78], [-3.82, 0.96, 34.29], [-6.5, -7.84, 32.52]], "largest_force_eV_per_A": 0.067}, "run_times": ["structure search with the learned potential PET-MAD and D3 (228 atoms): 384 s on 16 vCPUs (AMD EPYC).", "r²SCAN+rVV10 potentials and edges of a bulk crystal in our DFT code, 2 runs (4 to 6 atoms): 4 s each on 16 vCPUs (AMD EPYC).", "HSE06 band edges of a bulk crystal in our DFT code, 2 runs (4 to 6 atoms): 5 to 7 s each on 16 vCPUs (AMD EPYC).", "r²SCAN+rVV10 relaxation of a slab in our DFT code, 5 runs (108 to 228 atoms): 47 to 1,162 s each on 16 vCPUs (AMD EPYC, Intel Xeon).", "r²SCAN+rVV10 single point of a slab in our DFT code, 5 runs (108 to 228 atoms): 67 to 314 s each on 16 vCPUs (AMD EPYC, Intel Xeon)."]}